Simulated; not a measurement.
{"title": "F dissolved in C49 TiSi₂, between its sites and at its vacancies", "series": ["F in silicides, at vacancies", "F in silicides, between the sites", "Light impurities in C49 TiSi₂, at Si vacancies", "Light impurities in C49 TiSi₂, at Ti vacancies", "Light impurities in C49 TiSi₂, between the sites"], "method": "Plane-wave PAW DFT in VASP 6.6.1, in a neutral periodic cell of the ideal crystal, of fixed size, with no spin–orbit coupling. The supercells have no spin, though PBEsol tested the guest's main structures for a moment. The learned potentials PET-OMat-S 1.0 and PET-MAD-S 1.6 proposed structures and shaped the optimiser's steps, and give none of the values. r²SCAN relaxed them with quicker settings: a coarse 2×2×2 k-mesh, a smearing of 0.2 eV, a cutoff of 400 eV, and softer PAW datasets, some with fewer semicore shells. Those also gave the guest's force constants, by central differences with the host held still. Its final energies are single points at 500 eV, with the recommended or harder datasets, on a 5×5×5 mesh in the coarse mesh's density (Harris's energy), extrapolated from a smearing of 0.1 eV to none. For those each structure was given any symmetry that it had within 0.1 Å, and stretched to those datasets' lattice, which was relaxed at 800 eV. r²SCAN+rVV10, PBEsol and RPBE gave single points at those structures on the coarse mesh, stretched to each one's own lattice (for r²SCAN+rVV10 only to first order, by the pressure), and take r²SCAN's correction for the mesh and its force constants. Each relaxed its own gases and elements.", "search": "Each potential relaxed the guest from starts all over the crystal and within 2.8 Å of each vacancy, and shook the lowest forms. Forms with a neighbour of another element in the vacancy, and the guest at that neighbour's site, were also sought. r²SCAN screened the unlike low ones by single points, and relaxed the likeliest. A lower form can be missed, and the guest meets no other defect or guest. Twenty random cases were searched again, harder and from another seed but with the same potentials. They gave no lower interstitial, and one trap that was 0.04 eV lower. ", "definitions": "A solution energy is that of putting one guest atom in the crystal, in the lowest form found, and is positive where that costs energy. It's static unless it has the zero-point energies, of the guest and the gas alone. At a vacancy the guest may take the empty site or lie beside it, and the removed atom joins its own pure element (diamond-cubic Si; hexagonal close-packed Ti), so those energies are lower in a crystal that is poor in that element, and the sites are not for one equilibrium. A binding energy is that gained when an interstitial guest meets a vacancy that is already there. A solubility is the guests per host atom in equilibrium with 1 bar of each named gas, for an ideal gas and guests that don't meet. Above about −2 it only says how far the guest's activity must fall for the solution to be dilute, and any compound that the guest forms with the host would cap it. Values at a temperature count the guest's own harmonic vibrations and its equivalent places, but not the host's vibrations, expansion, melting or changes of phase, which can be worth a decade or two. A relaxation volume is the defect's swelling of the crystal at a fixed shape: the rise in the cell's pressure times its volume, over the bulk modulus for an even scaling of the perfect crystal. A free crystal's can differ much where the crystal is anisotropic or its atoms shift under pressure, and a small one even in sign. The strain energy is roughly what the even swelling would release, and hasn't been taken off.", "known_errors": "We found no sound measurement for this sort of guest and host, so these values are unchecked. In tests, a still finer mesh moved solution and binding energies by up to 0.07 eV (6%) in eight cases, harder datasets at 600 eV by up to 0.04 eV (1%) in six, and a self-consistent density moved five solution energies by up to 0.03 eV (1%). Seventeen metals' vacancies were within 3% of a second program's. The fine mesh's own correction can be 0.6 eV (20 to 60%), so the other methods, which borrow it, aren't wholly independent. The cell's size wasn't tested. Relaxation volumes come from the coarse mesh, and were up to 12% off for five interstitials, and probably about 20% for copper's vacancy, though one doubtful test gave 50%.", "host": {"name": "C49 TiSi₂", "structure": "ZrSi₂ type (C49)", "space_group": "Cmcm (63)", "r²SCAN lattice constants, Å": [3.53, 13.537, 3.567], "r²SCAN bulk modulus, under a uniform stretch with no relaxation, GPa": 145, "supercell": "120 sites, about 13 Å or more from their images", "formation energy, eV per atom": {"r²SCAN": -0.54, "r²SCAN+rVV10": -0.57, "PBEsol": -0.67, "RPBE": -0.52}, "r²SCAN mean Bader charges, e": {"Ti": 1.23, "Si": -0.61}}, "forms": {"as an interstitial": {"solution energy, eV": {"from F₂ gas": {"static": {"r²SCAN": 0.35, "r²SCAN+rVV10": 0.31, "PBEsol": 0.6, "RPBE": 0.74}, "with zero-point energies": {"r²SCAN": 0.39, "r²SCAN+rVV10": 0.35, "PBEsol": 0.64, "RPBE": 0.78}}, "from HF, leaving H₂": {"static": {"r²SCAN": 3.18, "r²SCAN+rVV10": 3.13, "PBEsol": 3.4, "RPBE": 3.44}, "with zero-point energies": {"r²SCAN": 3.13, "r²SCAN+rVV10": 3.09, "PBEsol": 3.36, "RPBE": 3.4}}}, "agreement": "r²SCAN, r²SCAN+rVV10, PBEsol and RPBE put the static solution energy from F₂ gas from 0.31 to 0.74 eV, a spread of 123% of r²SCAN's value.", "log₁₀ of the solubility in this form": {"under F₂": {"100 °C": {"r²SCAN": -9.6, "r²SCAN+rVV10": -9.0, "PBEsol": -12.9, "RPBE": -14.9}, "400 °C": {"r²SCAN": -7.2, "r²SCAN+rVV10": -6.9, "PBEsol": -9.1, "RPBE": -10.2}, "800 °C": {"r²SCAN": -6.0, "r²SCAN+rVV10": -5.8, "PBEsol": -7.2, "RPBE": -7.9}}, "under HF and H₂": {"100 °C": {"r²SCAN": -47.0, "r²SCAN+rVV10": -46.3, "PBEsol": -50.0, "RPBE": -50.7}, "400 °C": {"r²SCAN": -28.1, "r²SCAN+rVV10": -27.7, "PBEsol": -29.8, "RPBE": -30.1}, "800 °C": {"r²SCAN": -19.2, "r²SCAN+rVV10": -19.0, "PBEsol": -20.3, "RPBE": -20.5}}}, "r²SCAN's lowest form": {"form": "The guest lies 1.15 Å from the nearest site, which is one of Si.", "guest's nearest atoms' distances, Å": {"Si": [1.69], "Ti": [2.08, 2.14]}, "guest's Bader charge, e": -0.98, "guest's Bader volume, Å³": 8.6, "quanta of the guest's vibrations, meV": [26, 48, 69], "relaxation volume, Å³": 15.3, "strain energy of the fixed cell, eV": 0.06, "atoms around the guest (x y z from it, Å)": "Si -0.24 1.67 0.00; Ti 1.86 -0.92 0.00; Ti -1.96 -0.87 0.00; Si -0.06 -1.61 -1.84; Si -0.06 -1.61 1.84; Si 1.74 1.19 1.82; Si 1.74 1.19 -1.82; Si -1.88 1.18 1.82; Si -1.88 1.18 -1.82; Si -0.06 -3.05 0.00"}, "other low forms": [{"static energy over that form, eV": {"r²SCAN": 0.02, "r²SCAN+rVV10": 0.02, "PBEsol": -0.03, "RPBE": 0.04}, "in r²SCAN": {"form": "The guest lies 1.18 Å from the nearest site, which is one of Si.", "guest's nearest atoms' distances, Å": {"Si": [1.69], "Ti": [2.08, 2.16]}, "guest's Bader charge, e": -0.98, "guest's Bader volume, Å³": 8.7, "quanta of the guest's vibrations, meV": [26, 47, 69], "relaxation volume, Å³": 14.5, "strain energy of the fixed cell, eV": 0.06, "atoms around the guest (x y z from it, Å)": "Si 0.00 1.66 0.33; Ti 0.00 -0.91 -1.87; Ti 0.00 -0.84 1.99; Si -1.84 -1.61 0.08; Si 1.84 -1.61 0.08; Si -1.80 1.24 -1.74; Si 1.80 1.24 -1.74; Si -1.80 1.21 1.93; Si 1.80 1.21 1.93"}}]}, "at the Si vacancy": {"site": "Si has 2 kinds of site, and its lowest vacancy found is on the Wyckoff site 4c with or without the guest.", "lone vacancy's formation energy, eV": {"r²SCAN": 0.69, "r²SCAN+rVV10": 0.8, "PBEsol": 1.13, "RPBE": 0.7}, "solution energy, with the making of the vacancy, eV": {"from F₂ gas": {"static": {"r²SCAN": -1.34, "r²SCAN+rVV10": -1.33, "PBEsol": -0.77, "RPBE": -0.83}, "with zero-point energies": {"r²SCAN": -1.31, "r²SCAN+rVV10": -1.3, "PBEsol": -0.74, "RPBE": -0.81}}, "from HF, leaving H₂": {"static": {"r²SCAN": 1.49, "r²SCAN+rVV10": 1.49, "PBEsol": 2.03, "RPBE": 1.86}, "with zero-point energies": {"r²SCAN": 1.43, "r²SCAN+rVV10": 1.43, "PBEsol": 1.97, "RPBE": 1.81}}}, "binding energy, eV": {"static": {"r²SCAN": 2.38, "r²SCAN+rVV10": 2.44, "PBEsol": 2.5, "RPBE": 2.27}, "with zero-point energies": {"r²SCAN": 2.4, "r²SCAN+rVV10": 2.45, "PBEsol": 2.51, "RPBE": 2.29}}, "agreement": "r²SCAN, r²SCAN+rVV10, PBEsol and RPBE put the static binding energy from 2.27 to 2.50 eV, a spread of 10% of r²SCAN's value.", "log₁₀ of the vacancies per host atom that would trap half of the guests": {"100 °C": {"r²SCAN": -32.8, "r²SCAN+rVV10": -33.5, "PBEsol": -34.4, "RPBE": -31.4}, "400 °C": {"r²SCAN": -18.4, "r²SCAN+rVV10": -18.8, "PBEsol": -19.3, "RPBE": -17.6}, "800 °C": {"r²SCAN": -11.7, "r²SCAN+rVV10": -12.0, "PBEsol": -12.3, "RPBE": -11.2}}, "in r²SCAN": {"form": "The guest lies 0.92 Å from the nearest site, which is one of Si. Site with no atom of its own within 0.7 Å: Si (0.9 Å from the guest).", "guest's nearest atoms' distances, Å": {"Ti": [2.11, 2.11, 2.25], "Si": [2.56, 2.56, 2.71]}, "guest's Bader charge, e": -0.84, "guest's Bader volume, Å³": 9.9, "quanta of the guest's vibrations, meV": [25, 42, 42], "relaxation volume, Å³": 2.3, "strain energy of the fixed cell, eV": 0.0, "atoms around the guest (x y z from it, Å)": "Ti -0.88 -0.70 1.78; Ti -0.88 -0.70 -1.78; Ti -0.78 2.11 0.00; Si 1.02 1.51 -1.79; Si 1.02 1.51 1.79; Si -2.71 -0.11 0.00; Si -0.86 -2.72 0.00; Si 0.92 -2.64 1.75; Si 0.92 -2.64 -1.75; Ti 2.71 -0.67 1.84; Ti 2.71 -0.67 -1.84; Ti 2.70 2.13 0.00; Si -2.60 1.49 -1.76; Si -2.60 1.49 1.76"}}, "at the Ti vacancy": {"lone vacancy's formation energy, eV": {"r²SCAN": 2.93, "r²SCAN+rVV10": 2.99, "PBEsol": 2.92, "RPBE": 2.6}, "solution energy, with the making of the vacancy, eV": {"from F₂ gas": {"static": {"r²SCAN": 1.53, "r²SCAN+rVV10": 1.48, "PBEsol": 1.53, "RPBE": 1.57}, "with zero-point energies": {"r²SCAN": 1.56, "r²SCAN+rVV10": 1.51, "PBEsol": 1.56, "RPBE": 1.6}}, "from HF, leaving H₂": {"static": {"r²SCAN": 4.35, "r²SCAN+rVV10": 4.3, "PBEsol": 4.33, "RPBE": 4.26}, "with zero-point energies": {"r²SCAN": 4.3, "r²SCAN+rVV10": 4.25, "PBEsol": 4.28, "RPBE": 4.21}}}, "binding energy, eV": {"static": {"r²SCAN": 1.75, "r²SCAN+rVV10": 1.82, "PBEsol": 1.99, "RPBE": 1.78}, "with zero-point energies": {"r²SCAN": 1.76, "r²SCAN+rVV10": 1.83, "PBEsol": 2.0, "RPBE": 1.78}}, "agreement": "r²SCAN, r²SCAN+rVV10, PBEsol and RPBE put the static binding energy from 1.75 to 1.99 eV, a spread of 14% of r²SCAN's value.", "log₁₀ of the vacancies per host atom that would trap half of the guests": {"100 °C": {"r²SCAN": -24.4, "r²SCAN+rVV10": -25.3, "PBEsol": -27.6, "RPBE": -24.8}, "400 °C": {"r²SCAN": -13.8, "r²SCAN+rVV10": -14.3, "PBEsol": -15.6, "RPBE": -14.0}, "800 °C": {"r²SCAN": -8.9, "r²SCAN+rVV10": -9.2, "PBEsol": -10.0, "RPBE": -9.0}}, "in r²SCAN": {"form": "The guest is on a site of Ti, 0.2 Å from its centre. Site with no atom of its own within 0.7 Å: Si (2.4 Å from the guest). An atom of Si (1.7 Å from the guest) lies off the sites, or shares one.", "guest's nearest atoms' distances, Å": {"Si": [1.73]}, "guest's Bader charge, e": -0.96, "guest's Bader volume, Å³": 9.3, "quanta of the guest's vibrations, meV": [33, 37, 56], "relaxation volume, Å³": 1.1, "strain energy of the fixed cell, eV": 0.0, "atoms around the guest (x y z from it, Å)": "Si 1.17 0.21 -1.26; Si -1.82 0.47 -1.63; Si 1.60 0.49 1.87; Si -1.76 0.43 1.86; Si -0.09 -2.12 -1.68; Si 1.71 2.10 0.10; Si 1.69 -2.13 0.11; Si -1.86 2.05 0.14; Si -0.09 -2.04 1.88; Si -1.84 -2.08 0.12; Ti -0.11 2.71 -1.67; Ti -0.09 2.70 1.93; Ti 3.40 -0.11 0.13; Ti -0.11 -0.13 -3.45"}}}, "run_times": ["a perfect crystal, relaxed in r²SCAN in VASP, 4 runs (2 to 6 atoms): 74 to 1,802 s each on 32 vCPUs (AMD EPYC, Intel Xeon).", "a perfect crystal, relaxed in PBEsol in VASP, 3 runs (2 to 6 atoms): 35 to 1,110 s each on 32 vCPUs (AMD EPYC).", "a perfect crystal, relaxed in RPBE in VASP, 3 runs (2 to 6 atoms): 33 to 1,062 s each on 32 vCPUs (AMD EPYC, Intel Xeon).", "a perfect crystal, relaxed in r²SCAN+rVV10 in VASP, 3 runs (2 to 6 atoms): 77 to 1,292 s each on 32 vCPUs (AMD EPYC, Intel Xeon).", "a reference gas, relaxed in r²SCAN in VASP, with its vibrations, 3 runs (2 atoms): 197 to 355 s each on 16 vCPUs (AMD EPYC, Intel Xeon).", "a reference gas, relaxed in PBEsol in VASP, with its vibrations, 3 runs (2 atoms): 142 to 195 s each on 16 vCPUs (AMD EPYC, Intel Xeon).", "a reference gas, relaxed in RPBE in VASP, with its vibrations, 3 runs (2 atoms): 90 to 153 s each on 16 vCPUs (AMD EPYC).", "a reference gas, relaxed in r²SCAN+rVV10 in VASP, with its vibrations, 3 runs (2 atoms): 550 to 829 s each on 16 vCPUs (AMD EPYC).", "single points in r²SCAN and r²SCAN+rVV10 in VASP, with Bader charges by critic2, and r²SCAN's levels on the fine mesh, 11 runs (119 to 121 atoms): 3,297 to 8,322 s each on 32 vCPUs (AMD EPYC, Intel Xeon).", "a PBEsol single point in VASP, on the coarse mesh, 11 runs (119 to 121 atoms): 491 to 1,001 s each on 16 vCPUs (AMD EPYC, Intel Xeon).", "a RPBE single point in VASP, on the coarse mesh, 11 runs (119 to 121 atoms): 629 to 1,158 s each on 16 vCPUs (AMD EPYC, Intel Xeon).", "a search for forms and paths with the learned potential PET-OMat-S 1.0, which only proposes structures (121 atoms): 930 s on 8 vCPUs (AMD EPYC).", "a search for forms and paths with the learned potential PET-MAD-S 1.6, which only proposes structures (121 atoms): 1,859 s on 8 vCPUs (AMD EPYC).", "the choice of the next runs, with any further paths from the learned potential PET-OMat-S 1.0, 4 runs: 2 to 4 s each on 4 vCPUs (AMD EPYC, Intel Xeon).", "a r²SCAN single point in VASP, to screen a proposed structure, 41 runs (119 to 121 atoms): 486 to 1,924 s each on 16 vCPUs (AMD EPYC, Intel Xeon).", "a r²SCAN relaxation in VASP, with the guest's force constants, 7 runs (120 to 121 atoms): 2,648 to 4,449 s each on 32 vCPUs (AMD EPYC).", "a r²SCAN search for a saddle in VASP, with the guest's force constants and a descent to its ends, 4 runs (121 atoms): 2,605 to 7,701 s each on 32 vCPUs (AMD EPYC).", "PBEsol single points in VASP, with and without spin, 4 runs (120 to 121 atoms): 1,403 to 2,516 s each on 16 vCPUs (AMD EPYC, Intel Xeon).", "a search for single sites' forms with the learned potential PET-MAD-S 1.6, which only proposes structures, 2 runs (119 atoms): 525 to 551 s each on 4 vCPUs (AMD EPYC).", "a search for single sites' forms with the learned potential PET-OMat-S 1.0, which only proposes structures, 2 runs (119 atoms): 313 to 382 s each on 4 vCPUs (AMD EPYC).", "a r²SCAN relaxation in VASP, 2 runs (119 atoms): 767 to 2,334 s each on 32 vCPUs (AMD EPYC, Intel Xeon).", "a search for the guest's forms at a vacancy with the learned potential PET-OMat-S 1.0, which only proposes structures, 4 runs (120 atoms): 225 to 289 s each on 8 vCPUs (AMD EPYC).", "a search for the guest's forms at a vacancy with the learned potential PET-MAD-S 1.6, which only proposes structures, 2 runs (120 atoms): 192 to 353 s each on 8 vCPUs (AMD EPYC)."]}